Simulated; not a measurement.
{"material": "amorphous Si₆₀Y₂₄Al₁₆ oxide", "family": "silicate, aluminate and oxynitride glasses", "design": {"Al": 16, "Mg": 0, "Sr": 0, "La": 0, "Y": 24, "Sc": 0, "Ta": 0, "Ti": 0, "nitrogen": 0}, "nominal_atomic_percent": {"Si": 21.43, "Y": 8.57, "Al": 5.71, "O": 64.29}, "method": "One small cell of this glass, which a learned potential quenched from the melt. r²SCAN in the DFT code relaxed the atoms without spin, in a cell whose volume the potential had set, and HSE06 was run on the result. A gap lies between a cell's highest filled and lowest empty levels at Γ, so tail and defect states count. The formation energy is from the elements' crystals and O₂ and N₂ molecules, with no correction. The quench is many orders of magnitude faster than any real melt's, and the glass has no hydrogen or pores, so a deposited film may be denser or lighter. This composition may crystallise or unmix when it is really melted.", "check_against_measurements": "None of these values has been checked against measurements.", "atoms_in_the_cell": {"Al": 5, "O": 52, "Si": 17, "Y": 7}, "shows_crystalline_order": false, "formation_energy_ev_per_atom": -3.152, "r2scan_gap_ev": 4.973, "hse06_gap_ev": 6.076, "relaxation": {"converged": true, "steps": 6, "energy_change_ev": -0.086, "largest_force_left_ev_per_angstrom": 0.047}, "structure_from_the_learned_potential": {"cubic_cell_side_angstrom": 10.422, "positions_angstrom": {"Al": [[3.324, 6.855, 0.467], [6.582, 6.584, 4.471], [9.684, 10.377, 5.888], [9.096, 2.808, 3.908], [9.573, 5.846, 3.652]], "O": [[9.662, 4.317, 4.534], [10.02, 9.279, 7.146], [4.618, 3.738, 9.595], [4.947, 6.168, 0.231], [7.975, 10.248, 5.547], [3.17, 5.467, 8.284], [6.593, 4.183, 0.878], [7.01, 8.32, 1.231], [6.385, 8.258, 3.848], [8.888, 2.678, 2.099], [0.138, 9.951, 4.495], [0.852, 3.512, 1.197], [0.339, 2.148, 3.478], [3.376, 8.673, 4.269], [5.468, 2.469, 2.882], [6.545, 7.238, 6.178], [5.823, 5.284, 7.832], [4.051, 4.337, 1.755], [5.532, 0.722, 5.193], [3.669, 9.889, 1.908], [8.996, 8.729, 2.736], [3.406, 7.316, 2.186], [7.57, 2.242, 4.539], [5.481, 0.618, 0.456], [4.864, 9.579, 8.126], [1.608, 5.08, 3.197], [8.281, 0.27, 10.227], [4.25, 3.409, 6.922], [3.38, 8.228, 9.837], [3.527, 7.317, 6.423], [10.272, 1.393, 8.84], [7.125, 7.406, 8.854], [3.145, 0.397, 9.844], [7.836, 6.052, 3.384], [1.184, 7.229, 7.914], [10.078, 1.714, 6.209], [3.246, 1.919, 1.547], [0.046, 3.902, 7.668], [1.884, 5.878, 0.553], [2.177, 9.59, 7.831], [9.924, 5.7, 1.882], [3.312, 3.123, 4.078], [7.138, 0.131, 2.991], [0.021, 7.226, 4.275], [0.191, 9.304, 9.614], [8.297, 3.023, 7.987], [8.937, 5.098, 9.703], [1.28, 8.81, 2.515], [1.951, 5.447, 5.934], [5.257, 5.422, 4.493], [0.155, 0.933, 0.964], [8.315, 5.628, 7.201]], "Si": [[5.064, 4.596, 0.488], [0.756, 8.806, 8.122], [3.411, 9.515, 8.892], [1.035, 5.092, 1.647], [7.027, 0.672, 4.592], [9.787, 2.375, 7.674], [9.905, 0.313, 10.02], [4.446, 4.448, 8.122], [0.009, 8.68, 3.549], [7.371, 8.9, 2.706], [2.894, 8.771, 2.735], [6.935, 6.45, 7.568], [0.08, 2.272, 1.851], [3.941, 2.942, 2.584], [8.995, 4.558, 8.216], [3.887, 0.62, 0.824], [2.413, 6.409, 7.182]], "Y": [[3.229, 6.281, 4.243], [5.371, 3.172, 5.122], [7.88, 6.058, 0.867], [4.9, 8.985, 5.885], [1.311, 3.576, 5.068], [6.964, 1.976, 1.316], [6.581, 9.33, 9.723]]}}, "structure_relaxed_by_dft": {"cubic_cell_side_angstrom": 10.422, "positions_angstrom": {"Al": [[3.309, 6.846, 0.463], [6.592, 6.614, 4.482], [9.695, 10.353, 5.902], [9.09, 2.849, 3.883], [9.598, 5.871, 3.662]], "O": [[9.686, 4.332, 4.543], [9.978, 9.259, 7.184], [4.612, 3.747, 9.585], [4.948, 6.177, 0.236], [7.995, 10.251, 5.514], [3.151, 5.475, 8.299], [6.591, 4.187, 0.842], [7.038, 8.314, 1.252], [6.402, 8.285, 3.854], [8.879, 2.704, 2.08], [0.204, 9.926, 4.549], [0.848, 3.494, 1.174], [0.332, 2.167, 3.468], [3.387, 8.674, 4.263], [5.496, 2.467, 2.842], [6.535, 7.267, 6.192], [5.787, 5.317, 7.835], [4.06, 4.325, 1.748], [5.551, 0.726, 5.182], [3.724, 9.871, 1.897], [9.014, 8.742, 2.794], [3.379, 7.31, 2.188], [7.583, 2.263, 4.545], [5.475, 0.625, 0.42], [4.836, 9.566, 8.127], [1.627, 5.031, 3.192], [8.275, 0.258, 10.217], [4.237, 3.428, 6.909], [3.344, 8.222, 9.833], [3.508, 7.326, 6.435], [10.262, 1.369, 8.846], [7.132, 7.409, 8.853], [3.114, 0.389, 9.841], [7.858, 6.066, 3.412], [1.166, 7.222, 7.918], [10.057, 1.691, 6.24], [3.252, 1.902, 1.547], [0.012, 3.893, 7.661], [1.879, 5.856, 0.552], [2.152, 9.579, 7.823], [9.935, 5.677, 1.892], [3.351, 3.112, 4.06], [7.164, 0.156, 2.972], [0.096, 7.23, 4.243], [0.19, 9.285, 9.639], [8.282, 2.997, 8.033], [8.908, 5.098, 9.687], [1.305, 8.863, 2.511], [1.944, 5.436, 5.949], [5.271, 5.439, 4.514], [0.123, 0.913, 0.982], [8.271, 5.596, 7.183]], "Si": [[5.055, 4.604, 0.478], [0.736, 8.795, 8.135], [3.379, 9.512, 8.888], [1.042, 5.064, 1.644], [7.043, 0.693, 4.576], [9.771, 2.364, 7.69], [9.903, 0.293, 10.025], [4.421, 4.463, 8.12], [0.054, 8.696, 3.558], [7.4, 8.921, 2.72], [2.914, 8.777, 2.722], [6.914, 6.455, 7.57], [0.063, 2.27, 1.845], [3.968, 2.927, 2.562], [8.963, 4.543, 8.21], [3.885, 0.611, 0.806], [2.401, 6.41, 7.194]], "Y": [[3.219, 6.309, 4.262], [5.36, 3.199, 5.118], [7.902, 6.044, 0.869], [4.883, 9.003, 5.894], [1.329, 3.59, 5.039], [6.974, 1.969, 1.268], [6.574, 9.294, 9.746]]}}, "run_times": ["a learned potential's quench at 7 K/ps in LAMMPS, 4 melts to a run, 4 runs (398 to 403 atoms): 4,200 to 4,607 s each on 4 vCPUs (AMD EPYC).", "a learned potential's quench of 6 small cells in LAMMPS (81 atoms): 206 s on 4 vCPUs (AMD EPYC).", "r²SCAN relaxation, 6 runs (79 to 81 atoms): 22 to 106 s each on 16 vCPUs (AMD EPYC, Intel Xeon).", "r²SCAN single point, 6 runs (79 to 81 atoms): 7 to 28 s each on 16 vCPUs (AMD EPYC, Intel Xeon).", "HSE06 single point, 6 runs (79 to 81 atoms): 11 to 51 s each on 16 vCPUs (AMD EPYC, Intel Xeon)."]}